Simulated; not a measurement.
{"series": "Reactions with HI in the gas: protolysis, by its H–I, at a precursor's acac", "what_changes": "the precursor, which may be a fragment of one or the product of its earlier exchanges, and may never have been made", "about": "These values are gathered from the members' own records, and the series may have further members that aren't given here. A pair of members is compared in the methods that have both. The methods disagree on it if two put it in opposite orders, each by more than any stated margin, and it's otherwise too close to tell if one is within that margin. Signs are counted likewise. A percentage is null where the mean size is within the margin. Agreement between methods doesn't show that they're right.", "quantities": [{"quantity": "the reaction's enthalpy at 298 K, in kJ/mol", "methods_and_checks": ["Single points in def2-TZVPD in PySCF, on ωB97X-D3(BJ) structures (or in a few cases ωB97X-V's) that the learned potential OrbMol-v2 proposed, with harmonic thermal terms. Each is one reaction of free molecules in the gas, which was listed by rule, and the pair may react faster in another way. Against measurements on small molecules, ωB97M-V missed three of our five marks. Its reaction enthalpies are off by 7 kJ/mol on average (8%) in 27 cases with no transition metal, which passed, and by 20 (24%) in 14 with one, which missed. Its 16 rates of abstraction are off threefold on average, which passed. Its 12 other rates are off twentyfold, and their changes between like cases by 106%, which missed. The worst are its only two of transition metals: Ti(NMe2)4 with NH3 is ten million times too slow, for no known reason, and Fe(CO)4 with H2, which changes spin, 20,000 times too fast. Its 20 activation energies are off by 7 kJ/mol (42%), which missed. In that order CCSD(T), which lacks that Ti case, is off by 6%, 16%, elevenfold, eightfold and 21%. Four more cases have no calculated rate. Nearly all the rates are of silanes and germanes, and none is of Mo, W, Ru, Rh or Ir, nor of an exchange between centres, a silylation, an addition to an oxo or a transfer of O."], "members": [{"member": "Co(acac)2 + HI → Co(acac)I + Hacac (acac is acetylacetonate, C5H7O2) (Co(acac)2 as a quartet) (Co(acac)I as a quartet)", "note": "Its own record has doubts.", "ωB97M-V": 18.7, "PW6B95-D3(BJ)": 17.3, "PBE0-D3(BJ)": 10.9, "r²SCAN-D4": 16.0}, {"member": "Co(acac)3 + HI → Co(acac)2I + Hacac (acac is acetylacetonate, C5H7O2)", "note": "Its own record has doubts.", "ωB97M-V": 43.0, "PW6B95-D3(BJ)": 27.8, "PBE0-D3(BJ)": 25.1, "r²SCAN-D4": 45.9}, {"member": "Cu(P(CH3)3)(acac) + HI → Cu(P(CH3)3)I + Hacac (acac is acetylacetonate, C5H7O2)", "ωB97M-V": -75.1, "PW6B95-D3(BJ)": -78.2, "PBE0-D3(BJ)": -84.1, "r²SCAN-D4": -64.2}, {"member": "Cu(acac)2 + HI → Cu(acac)I + Hacac (acac is acetylacetonate, C5H7O2)", "note": "Its own record has doubts.", "ωB97M-V": -4.6, "PW6B95-D3(BJ)": -12.7, "PBE0-D3(BJ)": -19.9, "r²SCAN-D4": -14.8}, {"member": "Ir(acac)(CO)2 + HI → IrI(CO)2 + Hacac (acac is acetylacetonate, C5H7O2)", "ωB97M-V": 67.2, "PW6B95-D3(BJ)": 58.3, "PBE0-D3(BJ)": 52.9, "r²SCAN-D4": 63.2}, {"member": "Ir(acac)(cod) + HI → Ir(cod)I + Hacac (acac is acetylacetonate, C5H7O2) (cod is 1,5-cyclooctadiene, C8H12)", "ωB97M-V": 46.7, "PW6B95-D3(BJ)": 33.7, "PBE0-D3(BJ)": 28.5, "r²SCAN-D4": 42.7}, {"member": "Ir(acac)3 + HI → Ir(acac)2I + Hacac (acac is acetylacetonate, C5H7O2)", "ωB97M-V": 54.0, "PW6B95-D3(BJ)": 42.2, "PBE0-D3(BJ)": 42.1, "r²SCAN-D4": 62.2}, {"member": "Mo(acac)3 + HI → Mo(acac)2I + Hacac (acac is acetylacetonate, C5H7O2) (Mo(acac)3 as a quartet) (Mo(acac)2I as a quartet)", "note": "Its own record has doubts.", "ωB97M-V": 68.4, "PW6B95-D3(BJ)": 55.4, "PBE0-D3(BJ)": 50.9, "r²SCAN-D4": 72.9}, {"member": "MoO2(acac)2 + HI → MoO2(acac)I + Hacac (acac is acetylacetonate, C5H7O2)", "ωB97M-V": 21.2, "PW6B95-D3(BJ)": 12.6, "PBE0-D3(BJ)": 3.2, "r²SCAN-D4": 18.9}, {"member": "Ni(acac)2 + HI → Ni(acac)I + Hacac (acac is acetylacetonate, C5H7O2) (Ni(acac)2 as a triplet) (Ni(acac)I as a triplet)", "note": "Its own record has doubts.", "ωB97M-V": 10.4, "PW6B95-D3(BJ)": 5.9, "PBE0-D3(BJ)": -0.3, "r²SCAN-D4": 5.9}, {"member": "Pt(acac)2 + HI → Pt(acac)I + Hacac (acac is acetylacetonate, C5H7O2)", "note": "Its own record has doubts.", "ωB97M-V": 71.0, "PBE0-D3(BJ)": 69.7, "r²SCAN-D4": 95.0}, {"member": "Rh(C2H4)2(acac) + HI → Rh(C2H4)2I + Hacac (acac is acetylacetonate, C5H7O2)", "ωB97M-V": 36.7, "PW6B95-D3(BJ)": 25.1, "PBE0-D3(BJ)": 18.4, "r²SCAN-D4": 36.3}, {"member": "Rh(acac)(cod) + HI → Rh(cod)I + Hacac (acac is acetylacetonate, C5H7O2) (cod is 1,5-cyclooctadiene, C8H12)", "ωB97M-V": 28.2, "PW6B95-D3(BJ)": 16.4, "PBE0-D3(BJ)": 10.2, "r²SCAN-D4": 28.3}, {"member": "Rh(acac)3 + HI → Rh(acac)2I + Hacac (acac is acetylacetonate, C5H7O2)", "ωB97M-V": 31.4, "PW6B95-D3(BJ)": 17.2, "PBE0-D3(BJ)": 17.5, "r²SCAN-D4": 41.7}, {"member": "Ru(acac)2(CO)2 + HI → Ru(acac)I(CO)2 + Hacac (acac is acetylacetonate, C5H7O2)", "ωB97M-V": 33.5, "PW6B95-D3(BJ)": 18.9, "PBE0-D3(BJ)": 13.9, "r²SCAN-D4": 39.0}, {"member": "Ru(acac)3 + HI → Ru(acac)2I + Hacac (acac is acetylacetonate, C5H7O2)", "ωB97M-V": 47.7, "PW6B95-D3(BJ)": 29.4, "PBE0-D3(BJ)": 25.7, "r²SCAN-D4": 52.7}, {"member": "Sc(acac)3 + HI → Sc(acac)2I + Hacac (acac is acetylacetonate, C5H7O2)", "note": "Its own record has doubts.", "ωB97M-V": 39.1, "PW6B95-D3(BJ)": 31.5, "PBE0-D3(BJ)": 23.0, "r²SCAN-D4": 30.6}], "agreement": {"margin": 4.0, "all methods": {"on_each_member's_sign": {"agree": 15, "disagree": 0, "too_close_to_tell": 2}, "on_each_pair's_order": {"agree": 108, "disagree": 5, "too_close_to_tell": 23}}, "PBE0-D3(BJ) against ωB97M-V": {"on_each_member's_sign": {"agree": 15, "disagree": 0, "too_close_to_tell": 2}, "on_each_pair's_order": {"agree": 118, "disagree": 0, "too_close_to_tell": 18}, "mean_difference": -14.7, "mean_absolute_difference_as_percent_of_the_mean_size": 35.8, "mean_absolute_difference_in_changes_between_members_as_percent_of_their_mean_size": 16.2}, "r²SCAN-D4 against ωB97M-V": {"on_each_member's_sign": {"agree": 17, "disagree": 0}, "on_each_pair's_order": {"agree": 118, "disagree": 3, "too_close_to_tell": 15}, "mean_difference": 2.05, "mean_absolute_difference_as_percent_of_the_mean_size": 15.5, "mean_absolute_difference_in_changes_between_members_as_percent_of_their_mean_size": 26.7}, "PW6B95-D3(BJ) against ωB97M-V": {"on_each_member's_sign": {"agree": 16, "disagree": 0}, "on_each_pair's_order": {"agree": 102, "disagree": 0, "too_close_to_tell": 18}, "mean_difference": -10.4, "mean_absolute_difference_as_percent_of_the_mean_size": 26.5, "mean_absolute_difference_in_changes_between_members_as_percent_of_their_mean_size": 15.7}}}, {"quantity": "the enthalpy of the fastest path's highest saddle over the free reactants at 298 K, in kJ/mol", "methods_and_checks": ["Single points in def2-TZVPD in PySCF, on ωB97X-D3(BJ) structures (or in a few cases ωB97X-V's) that the learned potential OrbMol-v2 proposed, with harmonic thermal terms. Each is one reaction of free molecules in the gas, which was listed by rule, and the pair may react faster in another way. Against measurements on small molecules, ωB97M-V missed three of our five marks. Its reaction enthalpies are off by 7 kJ/mol on average (8%) in 27 cases with no transition metal, which passed, and by 20 (24%) in 14 with one, which missed. Its 16 rates of abstraction are off threefold on average, which passed. Its 12 other rates are off twentyfold, and their changes between like cases by 106%, which missed. The worst are its only two of transition metals: Ti(NMe2)4 with NH3 is ten million times too slow, for no known reason, and Fe(CO)4 with H2, which changes spin, 20,000 times too fast. Its 20 activation energies are off by 7 kJ/mol (42%), which missed. In that order CCSD(T), which lacks that Ti case, is off by 6%, 16%, elevenfold, eightfold and 21%. Four more cases have no calculated rate. Nearly all the rates are of silanes and germanes, and none is of Mo, W, Ru, Rh or Ir, nor of an exchange between centres, a silylation, an addition to an oxo or a transfer of O."], "members": [{"member": "Co(acac)2 + HI → Co(acac)I + Hacac (acac is acetylacetonate, C5H7O2) (Co(acac)2 as a quartet) (Co(acac)I as a quartet)", "note": "Its own record has doubts.", "ωB97M-V": -7.2, "PW6B95-D3(BJ)": -4.4, "PBE0-D3(BJ)": -15.5, "r²SCAN-D4": -15.0}, {"member": "Co(acac)3 + HI → Co(acac)2I + Hacac (acac is acetylacetonate, C5H7O2)", "note": "Its own record has doubts.", "ωB97M-V": 85.5, "PW6B95-D3(BJ)": 75.7, "PBE0-D3(BJ)": 73.0, "r²SCAN-D4": 80.4}, {"member": "Cu(acac)2 + HI → Cu(acac)I + Hacac (acac is acetylacetonate, C5H7O2)", "note": "Its own record has doubts.", "ωB97M-V": -4.5, "PW6B95-D3(BJ)": -2.6, "PBE0-D3(BJ)": -14.6, "r²SCAN-D4": -12.7}, {"member": "Ir(acac)(CO)2 + HI → IrI(CO)2 + Hacac (acac is acetylacetonate, C5H7O2)", "ωB97M-V": 51.6, "PW6B95-D3(BJ)": 55.3, "PBE0-D3(BJ)": 45.3, "r²SCAN-D4": 48.2}, {"member": "Ir(acac)(cod) + HI → Ir(cod)I + Hacac (acac is acetylacetonate, C5H7O2) (cod is 1,5-cyclooctadiene, C8H12)", "ωB97M-V": 22.1, "PW6B95-D3(BJ)": 23.6, "PBE0-D3(BJ)": 14.1, "r²SCAN-D4": 16.0}, {"member": "Ir(acac)3 + HI → Ir(acac)2I + Hacac (acac is acetylacetonate, C5H7O2)", "ωB97M-V": 89.5, "PW6B95-D3(BJ)": 88.6, "PBE0-D3(BJ)": 87.5, "r²SCAN-D4": 89.3}, {"member": "Mo(acac)3 + HI → Mo(acac)2I + Hacac (acac is acetylacetonate, C5H7O2) (Mo(acac)3 as a quartet) (Mo(acac)2I as a quartet)", "note": "Its own record has doubts.", "ωB97M-V": 39.6, "PW6B95-D3(BJ)": 35.0, "PBE0-D3(BJ)": 31.0, "r²SCAN-D4": 41.2}, {"member": "MoO2(acac)2 + HI → MoO2(acac)I + Hacac (acac is acetylacetonate, C5H7O2)", "ωB97M-V": 52.1, "PW6B95-D3(BJ)": 46.3, "PBE0-D3(BJ)": 35.8, "r²SCAN-D4": 42.6}, {"member": "Ni(acac)2 + HI → Ni(acac)I + Hacac (acac is acetylacetonate, C5H7O2) (Ni(acac)2 as a triplet) (Ni(acac)I as a triplet)", "note": "Its own record has doubts.", "ωB97M-V": -11.7, "PW6B95-D3(BJ)": -9.5, "PBE0-D3(BJ)": -24.1, "r²SCAN-D4": -25.1}, {"member": "Pt(acac)2 + HI → Pt(acac)I + Hacac (acac is acetylacetonate, C5H7O2)", "note": "Its own record has doubts.", "ωB97M-V": 88.9, "PBE0-D3(BJ)": 88.0, "r²SCAN-D4": 92.5}, {"member": "Rh(acac)(cod) + HI → Rh(cod)I + Hacac (acac is acetylacetonate, C5H7O2) (cod is 1,5-cyclooctadiene, C8H12)", "ωB97M-V": 3.5, "PW6B95-D3(BJ)": 7.0, "PBE0-D3(BJ)": -2.4, "r²SCAN-D4": 3.0}, {"member": "Rh(acac)3 + HI → Rh(acac)2I + Hacac (acac is acetylacetonate, C5H7O2)", "ωB97M-V": 72.8, "PW6B95-D3(BJ)": 68.3, "PBE0-D3(BJ)": 67.6, "r²SCAN-D4": 70.3}, {"member": "Ru(acac)2(CO)2 + HI → Ru(acac)I(CO)2 + Hacac (acac is acetylacetonate, C5H7O2)", "ωB97M-V": 49.3, "PW6B95-D3(BJ)": 47.1, "PBE0-D3(BJ)": 43.7, "r²SCAN-D4": 52.6}, {"member": "Ru(acac)3 + HI → Ru(acac)2I + Hacac (acac is acetylacetonate, C5H7O2)", "ωB97M-V": 56.0, "PW6B95-D3(BJ)": 52.3, "PBE0-D3(BJ)": 52.6, "r²SCAN-D4": 54.2}, {"member": "Sc(acac)3 + HI → Sc(acac)2I + Hacac (acac is acetylacetonate, C5H7O2)", "note": "Its own record has doubts.", "ωB97M-V": -2.7, "PW6B95-D3(BJ)": -2.4, "PBE0-D3(BJ)": -7.3, "r²SCAN-D4": -5.1}], "agreement": {"margin": 4.0, "all methods": {"on_each_member's_sign": {"agree": 12, "disagree": 0, "too_close_to_tell": 3}, "on_each_pair's_order": {"agree": 92, "disagree": 1, "too_close_to_tell": 12}}, "PBE0-D3(BJ) against ωB97M-V": {"on_each_member's_sign": {"agree": 13, "disagree": 0, "too_close_to_tell": 2}, "on_each_pair's_order": {"agree": 96, "disagree": 0, "too_close_to_tell": 9}, "mean_difference": -7.34, "mean_absolute_difference_as_percent_of_the_mean_size": 17.3, "mean_absolute_difference_in_changes_between_members_as_percent_of_their_mean_size": 11.3}, "r²SCAN-D4 against ωB97M-V": {"on_each_member's_sign": {"agree": 13, "disagree": 0, "too_close_to_tell": 2}, "on_each_pair's_order": {"agree": 94, "disagree": 0, "too_close_to_tell": 11}, "mean_difference": -3.49, "mean_absolute_difference_as_percent_of_the_mean_size": 10.9, "mean_absolute_difference_in_changes_between_members_as_percent_of_their_mean_size": 13.2}, "PW6B95-D3(BJ) against ωB97M-V": {"on_each_member's_sign": {"agree": 11, "disagree": 0, "too_close_to_tell": 3}, "on_each_pair's_order": {"agree": 82, "disagree": 0, "too_close_to_tell": 9}, "mean_difference": -1.11, "mean_absolute_difference_as_percent_of_the_mean_size": 8.6, "mean_absolute_difference_in_changes_between_members_as_percent_of_their_mean_size": 11.4}}}]}